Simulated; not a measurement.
{"material": "Fddd Sc₂Te₃(001) on R-3m RbLaS₂(10-14)", "family": "junctions of semiconductors and insulators", "design": {"substrate": "RbLaS2", "film": "Sc2Te3", "fit": 1}, "method": "One abrupt interface between two stoichiometric slabs in vacuum, at 0 K, with the film strained to the substrate. Indices are on the axes of each space group's standard setting. Each crystal was relaxed beforehand in r²SCAN+rVV10 in VASP. The learned potential PET-MAD ranked its faces and endings, and with D3 chose the arrangement, and but for magnetic metals and some other magnets set the film's thinning and inner displacements and each slab's far face, which DFT holds as they are. r²SCAN+rVV10 in our DFT code (PAW, 480 eV, dipole correction) relaxed up to 6 Å on each side of the interface, and the same atoms of each slab alone, for up to three pairs of endings. The values are those of the pair with the highest work of separation less the cost of its two cuts, which is the potential's less what the bare slabs gain in DFT. Band edges are those of the unstrained bulk crystals in HSE06, plus any spin–orbit shift from r²SCAN in VASP, lined up by the atoms' potentials in each slab's middle, and followed to the interface along any field there.", "check_against_measurements": {"summary": "The valence offsets were compared with published measurements on 103 pairs, whatever face was measured, and the conduction offsets on 40, many of them derived from measured gaps. They were 0.91 and 0.93 eV off (root mean square). Half of the valence offsets were within 0.38 eV, but 19 missed by over 1 eV, and the worst by 3.9 eV. Sorted afterwards, those with a face that is said to be made neutral by a partly filled plane, or with a warning of a field, did no better than predicting no change, and those with a gap of over 6 eV were about 1.2 eV off. The work and the dipole are unchecked. About a fifth of the library was added after this comparison: most of its magnets, ordered alloys and semimetals, every crystal of over 24 atoms, and those with Pr, Nd or a noble gas.", "properties": {"valence offset": {"bar": "missed, with a mean error in a change of 0.92 eV, against a bar of 0.35 and 1.76 for predicting no change", "least_change_taken_as_resolved": "0.95 eV"}, "conduction offset": {"bar": "missed, with a mean error in a change of 0.70 eV, against a bar of 0.35 and 1.42 for predicting no change", "least_change_taken_as_resolved": "0.95 eV"}}}, "known_limit": "Our DFT code often warns that a k-mesh, which is shifted off Γ, lacks the crystal's symmetry. For 107 bulk crystals with that warning, the HSE06 gaps were within 0.1 eV of VASP's. Its effect on the slabs is untested.", "warnings": ["Nothing tests how far the two crystals would react in time, or whether this interface could be grown. Other faces, endings or oxygen contents can give very different values."], "caution": "Some of these results are doubtful; see the notes after them.", "substrate": {"formula": "RbLaS2", "space_group": "R-3m", "lattice_lengths_A": [4.295, 4.295, 22.82], "face": "(10-14)", "cells_in_the_ending": 1, "outer_planes_before_relaxing": "RbLaS, S at 0.4 Å", "on_the_relaxed_bare_face": "each element's outermost atom lies at a depth of 0.0 Å for Rb, 0.0 Å for S and 0.3 Å for La", "hse06_gap_eV": 3.43, "r2scan_rvv10_gap_without_spin_orbit_coupling_eV": 2.92, "spin_orbit_coupling_included": true, "bare_ionisation_energy_eV": 5.3, "bare_electron_affinity_eV": 1.87}, "film": {"formula": "Sc2Te3", "space_group": "Fddd", "lattice_lengths_A": [8.261, 11.688, 24.725], "face": "(001)", "cells_in_the_ending": 1, "outer_planes_before_relaxing": "ScTe₂, Sc₂Te₂ at 2.1 Å", "on_the_relaxed_bare_face": "each element's outermost atom lies at a depth of 0.0 Å for Te and 0.5 Å for Sc", "note": "The lattice lengths are the unstrained crystal's, and the bare levels the strained film's.", "hse06_gap_eV": 0.33, "r2scan_rvv10_gap_without_spin_orbit_coupling_eV": 0.25, "spin_orbit_coupling_included": true, "bare_ionisation_energy_eV": 4.84, "bare_electron_affinity_eV": 4.51}, "fit": "3 cells of Sc₂Te₃(001) on 4 of RbLaS₂(10-14), with [100] along [1-210], in 156.0 Å² and 216 atoms; the film is strained by +4.0% and +3.6% in the plane and −1.7% along its normal", "values": {"valence_offset_eV": 1.93, "conduction_offset_eV": -1.17, "work_of_separation_J_per_m2": 0.46, "shortest_distance_across_A": 2.5, "interface_dipole_eV": 1.47, "alignment": "straddling (type I), with the lower conduction edge in Sc₂Te₃ and the higher valence edge in Sc₂Te₃"}, "standard_errors": {}, "definitions": {"valence_offset_eV": "The film's valence edge less the substrate's.", "conduction_offset_eV": "The film's conduction edge less the substrate's.", "work_of_separation_J_per_m2": "The energy to part the interface into two relaxed slabs, with the film still strained.", "shortest_distance_across_A": "The shortest distance between an atom of the substrate and one of the film.", "interface_dipole_eV": "How far joining raises the film's levels against the substrate's, from where a common vacuum level puts them."}, "search": ["the learned potential PET-MAD, with D3's dispersion, relaxed 32 placings, and has a work of separation of 0.47 J/m² for this one", "RbLaS₂ ends, before relaxing and in one cell of its face, in RbLaS, S at 0.4 Å", "Sc₂Te₃ ends, before relaxing and in one cell of its face, in ScTe₂, Sc₂Te₂ at 2.1 Å"], "other_endings": [], "bonding": "shortest distance across 2.50 Å (Sc–S, the film's atom first); contacts within 1.17 times their covalent radii and 0.7 Å of both atoms' shortest: Sc–S 1.9 per nm² at 2.50–2.66 Å, Te–La 2.6 per nm² at 3.31–3.79 Å, Te–Rb 3.8 per nm² at 3.45–3.86 Å", "structure": {"cell_A": [[-8.591, 0.0, 0.0], [-4.295, -18.161, 0.0], [0.0, 0.0, 56.0]], "symbols": "S Rb La S S Rb La S S Rb La S S Rb La S S Rb La S S Rb La S S Rb La S S Rb La S S Rb La S S Rb La S S Rb La S S Rb La S S Rb La S S Rb La S S Rb La S S Rb La S S Rb La S S Rb La S S Rb La S S Rb La S S Rb La S S Rb La S S Rb La S S Rb La S Te Te Sc Sc Te Te Sc Sc Te Te Te Te Sc Sc Te Te Sc Sc Te Te Te Te Sc Sc Te Te Sc Sc Te Te Te Te Sc Sc Te Te Sc Sc Te Te Te Te Sc Sc Te Te Sc Sc Te Te Te Te Sc Sc Te Te Sc Sc Te Te Te Te Sc Sc Te Te Sc Sc Te Te Te Te Sc Sc Te Te Sc Sc Te Te Te Te Sc Sc Te Te Sc Sc Te Te Te Te Sc Sc Te Te Sc Sc Te Te Te Te Sc Sc Te Te Sc Sc Te Te Te Te Sc Sc Te Te Sc Sc Te Te", "substrate_atoms": 96, "positions_from_the_learned_potential_A": [[-8.59, -7.54, 7.57], [-6.44, -1.1, 7.59], [-6.44, -5.73, 7.87], [-4.29, -3.73, 7.92], [-6.44, -5.54, 10.66], [-4.29, -8.14, 10.82], [-4.3, -3.55, 10.79], [-6.45, -1.61, 11.0], [-8.59, -3.51, 13.71], [-6.44, -6.1, 13.92], [-6.44, -1.55, 13.92], [-4.3, -8.68, 14.12], [-6.44, -1.48, 16.83], [-4.3, -4.06, 17.03], [-4.3, -8.6, 17.03], [-6.44, -6.65, 17.24], [-8.55, -8.51, 20.02], [-6.43, -2.03, 20.01], [-6.41, -6.58, 20.19], [-4.3, -4.62, 20.43], [-6.28, -6.4, 23.61], [-8.18, -9.17, 23.43], [-8.5, -4.37, 23.39], [-6.44, -2.54, 23.09], [-4.29, -7.54, 7.57], [-2.14, -1.1, 7.59], [-2.15, -5.73, 7.87], [-8.59, -3.73, 7.92], [-2.15, -5.54, 10.66], [-8.59, -8.14, 10.82], [-8.59, -3.55, 10.79], [-2.15, -1.61, 11.0], [-4.3, -3.51, 13.71], [-2.15, -6.1, 13.92], [-2.15, -1.55, 13.92], [-8.59, -8.68, 14.12], [-2.15, -1.48, 16.83], [-8.59, -4.06, 17.03], [-8.59, -8.6, 17.03], [-2.15, -6.65, 17.24], [-4.28, -8.52, 20.02], [-2.16, -1.95, 20.26], [-2.12, -6.54, 20.24], [-8.53, -4.63, 20.46], [-2.11, -6.24, 23.06], [-3.8, -9.19, 23.42], [-4.22, -4.24, 23.33], [-2.08, -2.12, 23.73], [-8.59, -16.62, 7.57], [-6.44, -10.18, 7.59], [-6.44, -14.81, 7.87], [-4.29, -12.81, 7.92], [-6.44, -14.63, 10.66], [-4.29, -17.22, 10.82], [-4.3, -12.63, 10.79], [-6.45, -10.7, 11.0], [-8.59, -12.59, 13.71], [-6.44, -15.18, 13.92], [-6.44, -10.64, 13.92], [-4.3, -17.76, 14.12], [-6.44, -10.56, 16.83], [-4.3, -13.14, 17.03], [-4.3, -17.68, 17.03], [-6.44, -15.73, 17.24], [-8.61, -17.64, 19.88], [-6.42, -11.18, 20.2], [-6.47, -15.69, 20.06], [-4.32, -13.72, 20.4], [-6.56, -15.82, 22.82], [-8.81, -18.05, 23.82], [-8.57, -13.89, 23.14], [-6.48, -12.04, 23.36], [-4.29, -16.62, 7.57], [-10.73, -10.18, 7.59], [-10.74, -14.81, 7.87], [-8.59, -12.81, 7.92], [-10.74, -14.63, 10.66], [-8.59, -17.22, 10.82], [-8.59, -12.63, 10.79], [-10.74, -10.7, 11.0], [-4.3, -12.59, 13.71], [-10.74, -15.18, 13.92], [-10.74, -10.64, 13.92], [-8.59, -17.76, 14.12], [-10.74, -10.56, 16.83], [-8.59, -13.14, 17.03], [-8.59, -17.68, 17.03], [-10.74, -15.73, 17.24], [-4.32, -17.65, 19.87], [-10.74, -11.16, 20.27], [-10.77, -15.67, 20.07], [-8.63, -13.7, 20.3], [-10.81, -15.67, 22.81], [-12.73, -18.09, 23.1], [-4.45, -13.92, 23.32], [-10.76, -12.14, 23.86], [-3.48, -6.53, 48.42], [-3.45, -0.94, 48.43], [-3.47, -3.73, 47.91], [-1.32, -0.7, 46.44], [-1.25, -3.71, 46.25], [-5.68, -3.75, 46.25], [-5.61, -0.71, 46.46], [-3.46, -3.74, 44.27], [-3.51, -0.78, 44.37], [-3.42, -6.68, 44.37], [-5.57, -3.68, 42.29], [-1.36, -3.79, 42.29], [-5.61, -0.71, 42.27], [-3.46, -3.74, 40.27], [-3.44, -6.76, 40.28], [-3.48, -0.71, 40.28], [-7.76, -3.73, 40.3], [-5.61, -0.71, 38.29], [-1.28, -3.79, 38.28], [-5.65, -3.68, 38.28], [-3.51, -0.65, 36.21], [-3.43, -6.81, 36.21], [-7.76, -15.84, 36.2], [-9.91, -6.76, 34.19], [-5.63, -3.74, 34.2], [-1.29, -3.73, 34.2], [-5.62, -6.76, 34.22], [-7.76, -3.74, 32.21], [-3.51, -6.82, 32.2], [-3.43, -0.65, 32.2], [-1.28, -3.66, 30.24], [-5.58, -3.79, 30.27], [-5.62, -6.77, 30.19], [-7.68, -3.72, 28.27], [-3.46, -0.81, 28.04], [-3.59, -6.76, 28.09], [-3.45, -3.83, 28.31], [-1.47, -1.23, 26.12], [-5.53, -3.81, 26.32], [-1.24, -4.08, 26.43], [-7.78, -12.58, 48.42], [-7.74, -6.99, 48.43], [-7.76, -9.78, 47.91], [-5.61, -6.76, 46.44], [-5.54, -9.77, 46.25], [-9.97, -9.81, 46.25], [-9.91, -6.76, 46.46], [-7.76, -9.79, 44.27], [-7.81, -6.84, 44.37], [-7.71, -12.74, 44.37], [-9.87, -9.74, 42.29], [-5.65, -9.84, 42.29], [-9.91, -6.77, 42.27], [-7.76, -9.79, 40.27], [-7.74, -12.81, 40.28], [-7.78, -6.77, 40.28], [-3.46, -9.79, 40.3], [-9.9, -6.76, 38.29], [-5.57, -9.84, 38.28], [-9.95, -9.74, 38.28], [-7.8, -6.71, 36.21], [-7.72, -12.87, 36.21], [-7.76, -3.73, 36.2], [-5.61, -12.82, 34.19], [-9.92, -9.79, 34.2], [-5.59, -9.79, 34.2], [-9.91, -12.82, 34.22], [-3.46, -9.79, 32.21], [-7.8, -12.87, 32.2], [-7.72, -6.7, 32.2], [-5.64, -9.71, 30.24], [-9.99, -9.86, 30.2], [-9.92, -12.8, 30.15], [-3.59, -9.71, 28.2], [-7.79, -6.74, 28.22], [-7.83, -12.67, 28.06], [-7.81, -9.73, 28.23], [-5.82, -6.72, 26.21], [-9.99, -9.56, 26.35], [-5.74, -9.6, 26.23], [-7.78, -0.47, 48.42], [-3.45, -13.04, 48.43], [-12.06, -15.84, 47.91], [-9.91, -12.81, 46.44], [-9.84, -15.82, 46.25], [-5.68, -15.86, 46.25], [-5.61, -12.81, 46.46], [-12.05, -15.84, 44.27], [-3.51, -12.89, 44.37], [-7.71, -0.63, 44.37], [-5.57, -15.79, 42.29], [-9.95, -15.9, 42.29], [-5.61, -12.82, 42.27], [-12.06, -15.85, 40.27], [-7.74, -0.7, 40.28], [-3.48, -12.82, 40.28], [-7.76, -15.84, 40.3], [-5.61, -12.82, 38.29], [-9.87, -15.89, 38.28], [-5.65, -15.79, 38.28], [-3.51, -12.76, 36.21], [-7.72, -0.76, 36.21], [-3.46, -9.79, 36.2], [-5.61, -0.71, 34.19], [-5.63, -15.85, 34.2], [-9.88, -15.84, 34.2], [-1.32, -0.71, 34.22], [-7.76, -15.84, 32.21], [-7.8, -0.77, 32.2], [-3.43, -12.76, 32.2], [-9.79, -15.77, 30.06], [-5.6, -15.94, 30.11], [-1.31, -0.72, 30.1], [-7.63, -15.68, 28.04], [-3.58, -12.8, 28.15], [-7.83, -0.78, 27.97], [-11.99, -15.84, 28.06], [-10.13, -12.43, 26.27], [-5.47, -16.21, 26.07], [-9.79, -15.42, 26.14]], "relaxed_positions_A": [[-8.59, -7.54, 7.57], [-6.44, -1.1, 7.59], [-6.44, -5.73, 7.87], [-4.29, -3.73, 7.92], [-6.44, -5.54, 10.66], [-4.29, -8.14, 10.82], [-4.3, -3.55, 10.79], [-6.45, -1.61, 11.0], [-8.59, -3.51, 13.71], [-6.44, -6.1, 13.92], [-6.44, -1.55, 13.92], [-4.3, -8.68, 14.12], [-6.44, -1.48, 16.83], [-4.3, -4.06, 17.03], [-4.3, -8.6, 17.03], [-6.44, -6.65, 17.24], [-8.55, -8.5, 20.01], [-6.43, -2.02, 20.02], [-6.41, -6.57, 20.17], [-4.3, -4.61, 20.44], [-6.28, -6.39, 23.66], [-8.2, -9.16, 23.45], [-8.52, -4.36, 23.4], [-6.46, -2.54, 23.1], [-4.29, -7.54, 7.57], [-2.14, -1.1, 7.59], [-2.15, -5.73, 7.87], [-8.59, -3.73, 7.92], [-2.15, -5.54, 10.66], [-8.59, -8.14, 10.82], [-8.59, -3.55, 10.79], [-2.15, -1.61, 11.0], [-4.3, -3.51, 13.71], [-2.15, -6.1, 13.92], [-2.15, -1.55, 13.92], [-8.59, -8.68, 14.12], [-2.15, -1.48, 16.83], [-8.59, -4.06, 17.03], [-8.59, -8.6, 17.03], [-2.15, -6.65, 17.24], [-4.28, -8.5, 20.01], [-2.16, -1.94, 20.26], [-2.11, -6.53, 20.25], [-8.53, -4.63, 20.49], [-2.12, -6.24, 23.08], [-3.83, -9.17, 23.43], [-4.24, -4.25, 23.33], [-2.08, -2.11, 23.77], [-8.59, -16.62, 7.57], [-6.44, -10.18, 7.59], [-6.44, -14.81, 7.87], [-4.29, -12.81, 7.92], [-6.44, -14.63, 10.66], [-4.29, -17.22, 10.82], [-4.3, -12.63, 10.79], [-6.45, -10.7, 11.0], [-8.59, -12.59, 13.71], [-6.44, -15.18, 13.92], [-6.44, -10.64, 13.92], [-4.3, -17.76, 14.12], [-6.44, -10.56, 16.83], [-4.3, -13.14, 17.03], [-4.3, -17.68, 17.03], [-6.44, -15.73, 17.24], [-8.61, -17.63, 19.89], [-6.43, -11.16, 20.19], [-6.46, -15.68, 20.07], [-4.32, -13.7, 20.41], [-6.57, -15.79, 22.84], [-8.82, -18.05, 23.8], [-8.58, -13.87, 23.13], [-6.5, -12.01, 23.34], [-4.29, -16.62, 7.57], [-10.73, -10.18, 7.59], [-10.74, -14.81, 7.87], [-8.59, -12.81, 7.92], [-10.74, -14.63, 10.66], [-8.59, -17.22, 10.82], [-8.59, -12.63, 10.79], [-10.74, -10.7, 11.0], [-4.3, -12.59, 13.71], [-10.74, -15.18, 13.92], [-10.74, -10.64, 13.92], [-8.59, -17.76, 14.12], [-10.74, -10.56, 16.83], [-8.59, -13.14, 17.03], [-8.59, -17.68, 17.03], [-10.74, -15.73, 17.24], [-4.32, -17.64, 19.87], [-10.75, -11.14, 20.26], [-10.76, -15.67, 20.08], [-8.63, -13.69, 20.29], [-10.83, -15.66, 22.82], [-12.74, -18.08, 23.1], [-4.45, -13.9, 23.31], [-10.76, -12.13, 23.93], [-3.47, -6.52, 48.47], [-3.44, -0.94, 48.47], [-3.46, -3.73, 47.96], [-1.3, -0.7, 46.48], [-1.24, -3.71, 46.29], [-5.67, -3.75, 46.29], [-5.6, -0.7, 46.5], [-3.45, -3.73, 44.32], [-3.5, -0.78, 44.42], [-3.4, -6.68, 44.42], [-5.56, -3.68, 42.34], [-1.35, -3.79, 42.34], [-5.6, -0.71, 42.32], [-3.45, -3.74, 40.31], [-3.43, -6.76, 40.33], [-3.47, -0.71, 40.33], [-7.75, -3.73, 40.35], [-5.6, -0.71, 38.34], [-1.27, -3.78, 38.33], [-5.64, -3.68, 38.32], [-3.49, -0.65, 36.26], [-3.41, -6.81, 36.26], [-7.74, -15.84, 36.24], [-9.9, -6.76, 34.24], [-5.62, -3.74, 34.25], [-1.28, -3.73, 34.25], [-5.6, -6.76, 34.27], [-7.75, -3.74, 32.26], [-3.49, -6.82, 32.25], [-3.42, -0.65, 32.25], [-1.27, -3.64, 30.28], [-5.57, -3.81, 30.31], [-5.61, -6.77, 30.23], [-7.68, -3.72, 28.31], [-3.47, -0.81, 28.1], [-3.58, -6.77, 28.13], [-3.44, -3.84, 28.34], [-1.48, -1.2, 26.16], [-5.52, -3.82, 26.36], [-1.23, -4.07, 26.46], [-7.77, -12.58, 48.47], [-7.73, -6.99, 48.47], [-7.75, -9.78, 47.96], [-5.6, -6.75, 46.48], [-5.53, -9.76, 46.29], [-9.96, -9.81, 46.29], [-9.9, -6.76, 46.5], [-7.75, -9.79, 44.32], [-7.8, -6.84, 44.42], [-7.7, -12.74, 44.42], [-9.86, -9.73, 42.34], [-5.64, -9.84, 42.34], [-9.9, -6.76, 42.32], [-7.75, -9.79, 40.31], [-7.72, -12.81, 40.33], [-7.77, -6.77, 40.33], [-3.45, -9.79, 40.35], [-9.89, -6.76, 38.34], [-5.56, -9.84, 38.33], [-9.94, -9.73, 38.32], [-7.79, -6.71, 36.26], [-7.71, -12.87, 36.26], [-7.74, -3.73, 36.24], [-5.6, -12.81, 34.24], [-9.91, -9.79, 34.25], [-5.58, -9.79, 34.25], [-9.9, -12.82, 34.27], [-3.45, -9.79, 32.26], [-7.79, -12.87, 32.25], [-7.71, -6.7, 32.25], [-5.64, -9.71, 30.29], [-9.98, -9.87, 30.24], [-9.91, -12.81, 30.19], [-3.58, -9.72, 28.24], [-7.79, -6.74, 28.27], [-7.82, -12.69, 28.09], [-7.81, -9.74, 28.26], [-5.82, -6.72, 26.25], [-9.99, -9.58, 26.39], [-5.74, -9.6, 26.27], [-7.77, -0.47, 48.47], [-3.44, -13.04, 48.47], [-12.05, -15.83, 47.96], [-9.9, -12.81, 46.48], [-9.83, -15.82, 46.29], [-5.67, -15.86, 46.29], [-5.6, -12.81, 46.5], [-12.04, -15.84, 44.32], [-3.5, -12.89, 44.42], [-7.7, -0.63, 44.42], [-5.56, -15.79, 42.34], [-9.94, -15.9, 42.34], [-5.6, -12.82, 42.32], [-12.04, -15.84, 40.31], [-7.72, -0.7, 40.33], [-3.47, -12.82, 40.33], [-7.75, -15.84, 40.35], [-5.6, -12.81, 38.34], [-9.86, -15.89, 38.33], [-5.64, -15.79, 38.32], [-3.49, -12.76, 36.26], [-7.71, -0.76, 36.26], [-3.45, -9.78, 36.24], [-5.6, -0.71, 34.24], [-5.62, -15.84, 34.25], [-9.87, -15.84, 34.25], [-1.31, -0.71, 34.27], [-7.75, -15.84, 32.26], [-7.79, -0.76, 32.25], [-3.42, -12.76, 32.25], [-9.79, -15.78, 30.11], [-5.58, -15.93, 30.15], [-1.3, -0.71, 30.15], [-7.64, -15.73, 28.08], [-3.59, -12.81, 28.21], [-7.82, -0.78, 28.0], [-11.99, -15.85, 28.1], [-10.13, -12.47, 26.32], [-5.48, -16.23, 26.12], [-9.79, -15.43, 26.18]], "largest_force_eV_per_A": 0.047}, "notes_on_the_results": {"warnings": ["r²SCAN all but closes Sc₂Te₃'s gap, so its edges are less sure."]}, "run_times": ["structure search with the learned potential PET-MAD and D3 (216 atoms): 194 s on 16 vCPUs (AMD EPYC).", "r²SCAN+rVV10 potentials and edges of a bulk crystal in our DFT code, 2 runs (4 to 20 atoms): 6 to 26 s each on 16 vCPUs (AMD EPYC, Intel Xeon).", "HSE06 band edges of a bulk crystal in our DFT code (4 atoms): 11 s on 16 vCPUs (AMD EPYC).", "HSE06 band edges of a bulk crystal in our DFT code (20 atoms): 36 s on 60 vCPUs (AMD EPYC).", "r²SCAN+rVV10 relaxation of a slab in our DFT code, 3 runs (96 to 216 atoms): 127 to 1,595 s each on 16 vCPUs (AMD EPYC, Intel Xeon).", "r²SCAN+rVV10 single point of a slab in our DFT code (216 atoms): 319 s on 60 vCPUs (AMD EPYC).", "r²SCAN+rVV10 single point of a slab in our DFT code, 2 runs (96 to 120 atoms): 86 to 149 s each on 16 vCPUs (AMD EPYC, Intel Xeon)."]}